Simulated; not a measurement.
{"formula": "LiY4AgO8", "space_group": "Cmmm", "property": "effective masses", "method": {"name": "r²SCAN without spin–orbit coupling or phonons, as the bare bands' conductivity masses, averaged over each edge's carriers at 300 K", "program": "The DFT code and BoltzTraP2 26.3.1", "known_error": "We have no test on the edges of a gap that may lie between d levels, whose masses depend strongly on the functional."}, "notes": ["A carrier's mass is the harmonic mean over directions.", "The distance to the next band is the least at one k-point, among the states within 0.1 eV of the edge.", "Values are capped at 50 mₑ. A heavier mass is only rough, and the interpolation's noise can make it far too light.", "Coordinates of k are in the reciprocal axes of the conventional cell.", "The remaining notes are on the crystal's structure and ground state.", "In our tests on oxides and fluorides of Cu or Ag that is beyond divalent, the gap in r²SCAN was typically 45 to 65% narrower than HSE06's, which may itself be too wide."], "caution": "Some of these results are doubtful; see the notes after them.", "values": {"electron_mass_mₑ": 1.4, "electron_masses_by_direction_mₑ": {"along c": 0.95, "along a": 0.95, "along b": "over 50"}, "electron_density_of_states_mass_mₑ": 3.6, "effective_density_of_conduction_states_at_300_K_per_cm3": 1.7e+20, "conduction_bottom_at": "zone-boundary point k = (0.5, 0.5, 0.5)", "distance_to_the_next_conduction_band_eV": 3.91, "hole_mass_mₑ": 1.6, "hole_masses_by_direction_mₑ": {"along c": 1.3, "along a": 1.3, "along b": 3.7}, "hole_density_of_states_mass_mₑ": 4.9, "effective_density_of_valence_states_at_300_K_per_cm3": 2.7e+20, "valence_top_at": "Γ", "distance_to_the_next_valence_band_eV": 0.0}, "structure": {"cell": {"a": 5.505, "b": 11.557, "c": 5.505}, "sites": [["Li", "2a", 0, 0, 0], ["Ag", "2c", 0.5, 0, 0.5], ["Y", "4i", 0, 0.3484, 0], ["Y", "4j", 0, 0.1515, 0.5], ["O", "8m", 0.25, 0.25, 0.2501], ["O", "8o", 0.2475, 0, 0.2475]], "relaxed_in": "r²SCAN", "starting_structure": "a guess, made by putting other elements into a structure that a learned potential had relaxed, and scaling its cell"}, "ground_state": {"method": "r²SCAN", "program": "dft", "energy_above_hull_meV_per_atom": 51, "magnetic_order": "none"}, "notes_on_the_results": {"notes": ["Electrons, whose edge lies at the zone-boundary point k = (0.5, 0.5, 0.5): 0.95 mₑ along c, 0.95 along a and 1700 along b, with a harmonic mean of 1.42. Their density-of-states mass, with all bands and valleys, is 3.55 mₑ. At the edge's own wavevector, the next band lies 4.10 eV higher. Among the states within 0.1 eV of the edge, that vertical distance falls to about 3.91 eV.", "The gap of these bands, 1.53 eV, is well under HSE06's with spin–orbit coupling, 2.66, so their edges may be other states than the real ones, or have other shapes."]}, "run_times": {"this_property": ["r²SCAN single point with band energies, 2 runs (14 atoms, 48 k-points): 10 s (bands at 2 k-points) and 20 s (bands at 62 k-points) on 4 vCPUs (Intel Xeon).", "r²SCAN single point with band energies, 5 runs (14 atoms, 48 k-points): from 9 s (bands at 251 k-points) to 26 s (bands at 320 k-points) on 16 vCPUs (Intel Xeon), summing to 1.7 min.", "BoltzTraP2, band interpolation and Boltzmann transport (14 atoms, 6 bands, 740 irreducible k-points): 23 s on 4 vCPUs (AMD EPYC).", "Together these used 31 vCPU-minutes."]}}